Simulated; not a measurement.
{"formula": "CuRhSiS4", "space_group": "Imma", "property": "phonon spectrum", "method": {"name": "harmonic phonons by finite displacements in r²SCAN", "program": "The DFT code for the forces and phonopy 4.13 for the interpolation, with our own scripts for the force constants and sums", "known_error": "In our tests of r²SCAN on insulators without moments, the highest optical frequency at Γ, without any longitudinal shift, was typically 1.3% from the measured one (91 crystals) and the entropy at 298 K 1.2% (62), with nine in ten within about 6 and 4%, but one soft polar mode was 30% too low."}, "notes": ["The force constants are from frozen waves at 5 distinct wavevectors, on a superlattice that is at least 13 Å across.", "The LO–TO splitting is from Born charges and ε∞ found by perturbation theory with r²SCAN.", "The optical frequencies at Γ are without the shift of the longitudinal modes.", "The sums over the modes are given whether or not the crystal survives to each temperature, and leave out anharmonicity and thermal expansion.", "An instability between the calculated wavevectors could be missed, as could a weak one to a uniform strain.", "The Debye temperature is that of a Debye spectrum with the same mean frequency, and can lie far from the usual one, which rests on the sound waves.", "The dispersion's lines are in the reciprocal axes of the conventional cell, and run from Γ up to the wave that doubles the primitive cell. A point with * is interpolated, which is least sure for the lowest branches, and can make a real mode imaginary. At ζ = 0 the longitudinal modes have their shift for that direction.", "Wavevectors q are in the reciprocal axes of the conventional cell.", "The remaining notes are on the crystal's structure and ground state.", "r²SCAN puts Cu's and Ag's filled d levels too high, so such a compound's gap is typically 0.6 to 1.1 eV too narrow, and can close."], "structure": {"cell": {"a": 6.84, "b": 6.992, "c": 9.653}, "sites": [["Cu", "4e", 0, 0.25, 0.6198], ["Rh", "4a", 0, 0, 0], ["Si", "4c", 0.25, 0.25, 0.25], ["S", "8h", 0, 0.0198, 0.2444], ["S", "8i", 0.2308, 0.25, 0.0146]], "relaxed_in": "r²SCAN", "starting_structure": "a guess, made by putting other elements into another crystal's structure, and relaxing or resizing it with learned potentials"}, "values": {"has_imaginary_modes": false, "highest_frequency_cm-1": 471, "optical_frequencies_at_gamma_cm-1": [115, 123, 123, 130, 133, 145, 149, 151, 164, 223, 228, 239, 252, 273, 274, 279, 281, 305, 306, 306, 320, 320, 322, 323, 323, 327, 339, 344, 351, 354, 366, 369, 382, 386, 414, 430, 438, 458, 462], "highest_longitudinal_frequency_at_gamma_cm-1": 471, "frequencies_at_zone_boundary_cm-1": {"q = (1/2, 0, 1/2)": [79, 81, 102, 111, 120, 128, 135, 138, 138, 166, 193, 198, 210, 230, 239, 245, 246, 277, 294, 301, 302, 305, 305, 310, 326, 327, 334, 339, 343, 343, 346, 348, 360, 367, 369, 374, 384, 388, 402, 410, 457, 465], "q = (0, 1/2, 1/2)": [84, 87, 102, 108, 117, 125, 126, 143, 152, 167, 169, 177, 198, 209, 233, 256, 259, 263, 292, 300, 301, 309, 310, 312, 322, 322, 325, 333, 335, 345, 349, 353, 354, 357, 371, 372, 396, 400, 413, 441, 452, 469], "q = (1/2, 1/2, 0)": [99, 99, 117, 117, 122, 122, 135, 135, 172, 172, 176, 176, 220, 220, 226, 226, 274, 274, 291, 291, 303, 303, 314, 314, 328, 328, 335, 335, 339, 339, 351, 351, 367, 367, 371, 371, 384, 384, 403, 403, 454, 454], "q = (0, 0, 1)": [100, 105, 111, 120, 126, 128, 130, 145, 172, 173, 184, 194, 199, 203, 225, 231, 238, 264, 293, 298, 301, 310, 311, 315, 321, 324, 330, 335, 342, 343, 347, 348, 349, 364, 380, 385, 397, 402, 409, 437, 445, 458]}, "dispersion_cm-1": {"(ζ, 0, 0)": {"ζ = 0": [0, 0, 0, 115, 123, 123, 130, 133, 147, 149, 151, 168, 223, 228, 239, 252, 273, 277, 279, 281, 305, 306, 307, 320, 320, 323, 323, 327, 333, 339, 351, 354, 366, 369, 370, 382, 386, 414, 430, 438, 462, 465], "ζ = 1/2*": [74, 91, 104, 115, 123, 128, 133, 146, 147, 157, 164, 213, 220, 225, 228, 241, 267, 278, 280, 297, 305, 305, 305, 311, 325, 326, 337, 341, 342, 343, 345, 347, 364, 365, 368, 373, 386, 389, 400, 417, 455, 460], "ζ = 1": [100, 105, 111, 120, 126, 128, 130, 145, 172, 173, 184, 194, 199, 203, 225, 231, 238, 264, 293, 298, 301, 310, 311, 315, 321, 324, 330, 335, 342, 343, 347, 348, 349, 364, 380, 385, 397, 402, 409, 437, 445, 458]}, "(0, ζ, 0)": {"ζ = 0": [0, 0, 0, 115, 123, 124, 130, 133, 145, 149, 151, 164, 223, 228, 239, 252, 273, 274, 279, 281, 305, 306, 307, 320, 320, 322, 323, 323, 333, 339, 344, 351, 355, 366, 369, 382, 386, 414, 430, 452, 458, 462], "ζ = 1/2*": [83, 92, 110, 115, 117, 122, 144, 145, 151, 161, 166, 167, 176, 212, 245, 248, 268, 269, 286, 295, 303, 307, 315, 316, 320, 322, 325, 330, 337, 345, 349, 350, 359, 360, 362, 375, 393, 400, 415, 451, 455, 456], "ζ = 1": [100, 105, 111, 120, 126, 128, 130, 145, 172, 173, 184, 194, 199, 203, 225, 231, 238, 264, 293, 298, 301, 310, 311, 315, 321, 324, 330, 335, 342, 343, 347, 348, 349, 364, 380, 385, 397, 402, 409, 437, 445, 458]}, "(0, 0, ζ)": {"ζ = 0": [0, 0, 0, 115, 123, 123, 130, 133, 145, 149, 151, 164, 223, 230, 239, 252, 273, 274, 279, 284, 305, 306, 307, 320, 320, 322, 323, 325, 327, 339, 344, 352, 354, 366, 369, 386, 394, 414, 430, 438, 458, 471], "ζ = 1/2*": [67, 69, 102, 114, 122, 126, 128, 140, 148, 159, 164, 165, 214, 228, 232, 250, 252, 261, 289, 296, 305, 311, 312, 313, 317, 320, 325, 333, 338, 343, 348, 350, 357, 364, 371, 375, 398, 411, 419, 437, 454, 467], "ζ = 1": [100, 105, 111, 120, 126, 128, 130, 145, 172, 173, 184, 194, 199, 203, 225, 231, 238, 264, 293, 298, 301, 310, 311, 315, 321, 324, 330, 335, 342, 343, 347, 348, 349, 364, 380, 385, 397, 402, 409, 437, 445, 458]}}, "density_of_states": {"bin_width_cm-1": 25, "percent_of_modes": [0, 0, 1, 3, 9, 8, 6, 3, 4, 4, 5, 5, 13, 14, 10, 5, 5, 1, 5]}, "mean_frequency_cm-1": 274, "mean_frequency_by_element_cm-1": {"Cu": 135, "Rh": 215, "Si": 323, "S": 312}, "debye_temperature_of_the_mean_frequency_K": 526, "widest_gap_cm-1": 0, "zero_point_energy_meV_per_atom": 51.0, "vibrational_free_energy_meV_per_atom": {"50 K": 51, "100 K": 49, "200 K": 39, "298 K": 20, "600 K": -77, "1000 K": -264}, "vibrational_entropy_J_per_K_mol_atoms": {"50 K": 1.1, "100 K": 5.0, "200 K": 14.5, "298 K": 22.4, "600 K": 38.4, "1000 K": 50.8}, "isochoric_heat_capacity_J_per_K_mol_atoms": {"50 K": 2.9, "100 K": 9.2, "200 K": 17.9, "298 K": 21.3, "600 K": 23.9, "1000 K": 24.6}, "isochoric_specific_heat_at_298_K_J_per_g_K": 0.461, "mean_on_site_force_constant_N_per_m": {"Cu": 78, "Rh": 327, "Si": 191, "S": 197}, "rms_displacement_along_one_axis_at_298_K_Å": {"Cu": 0.092, "Rh": 0.057, "Si": 0.071, "S": 0.067}, "rms_displacement_along_one_axis_at_0_K_Å": {"Cu": 0.047, "Rh": 0.031, "Si": 0.047, "S": 0.044}, "rms_displacement_by_axis_at_298_K_Å": {"Cu": {"a": 0.086, "b": 0.097, "c": 0.091}, "Rh": {"a": 0.058, "b": 0.057, "c": 0.056}, "Si": {"a": 0.07, "b": 0.078, "c": 0.066}, "S": {"a": 0.068, "b": 0.068, "c": 0.066}}}, "ground_state": {"method": "r²SCAN", "program": "dft", "energy_above_hull_meV_per_atom": 0, "magnetic_order": "none"}, "notes_on_the_results": {"notes": ["The zone's boundary is listed only where a wave doubles the cell. The softest mode there has 36% of its kinetic energy on Rh, 30% on S and 28% on Cu, and moves the atoms mostly along b.", "The spectrum has no gap wider than 6 cm⁻¹."]}, "run_times": {"this_property": ["r²SCAN single point (14 atoms, 128 k-points): 18 s on 4 vCPUs (AMD EPYC).", "r²SCAN single point, 64 runs: from 11 s (14 atoms, 128 k-points) to 33 s (28 atoms, 64 k-points) on 16 vCPUs (AMD EPYC), summing to 24 min.", "r²SCAN DFPT permittivity and Born charges with their ground state (14 atoms, 5×5×5 k-mesh, further k-points of its own for the field's response): 31 s on 16 vCPUs (AMD EPYC).", "phonopy, phonon spectrum and thermal properties from given force constants (14 atoms): 6 s on 4 vCPUs (AMD EPYC).", "phonopy, phonon density of states from given force constants (14 atoms): 3 s on 4 vCPUs (AMD EPYC).", "phonopy, phonon dispersion from given force constants (14 atoms): 3 s on 4 vCPUs (AMD EPYC).", "Together these used 6.7 vCPU-hours."]}}